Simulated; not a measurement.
{"material": "P4/nmm LaOF(100) on P2₁/c LaTaO₄(100)", "family": "junctions of semiconductors and insulators", "design": {"substrate": "LaTaO4", "film": "LaOF", "fit": 1}, "method": "One abrupt interface between two stoichiometric slabs in vacuum, at 0 K, with the film strained to the substrate. Indices are on the axes of each space group's standard setting. Each crystal was relaxed beforehand in r²SCAN+rVV10 in VASP. The learned potential PET-MAD ranked its faces and endings, and with D3 chose the arrangement, and but for magnetic metals and some other magnets set the film's thinning and inner displacements and each slab's far face, which DFT holds as they are. r²SCAN+rVV10 in our DFT code (PAW, 480 eV, dipole correction) relaxed up to 6 Å on each side of the interface, and the same atoms of each slab alone, for up to three pairs of endings. The values are those of the pair with the highest work of separation less the cost of its two cuts, which is the potential's less what the bare slabs gain in DFT. Band edges are those of the unstrained bulk crystals in HSE06, plus any spin–orbit shift from r²SCAN in VASP, lined up by the atoms' potentials in each slab's middle, and followed to the interface along any field there.", "check_against_measurements": {"summary": "The valence offsets were compared with published measurements on 103 pairs, whatever face was measured, and the conduction offsets on 40, many of them derived from measured gaps. They were 0.91 and 0.93 eV off (root mean square). Half of the valence offsets were within 0.38 eV, but 19 missed by over 1 eV, and the worst by 3.9 eV. Sorted afterwards, those with a face that is said to be made neutral by a partly filled plane, or with a warning of a field, did no better than predicting no change, and those with a gap of over 6 eV were about 1.2 eV off. The work and the dipole are unchecked. About a fifth of the library was added after this comparison: most of its magnets, ordered alloys and semimetals, every crystal of over 24 atoms, and those with Pr, Nd or a noble gas.", "properties": {"valence offset": {"bar": "missed, with a mean error in a change of 0.92 eV, against a bar of 0.35 and 1.76 for predicting no change", "least_change_taken_as_resolved": "0.95 eV"}, "conduction offset": {"bar": "missed, with a mean error in a change of 0.70 eV, against a bar of 0.35 and 1.42 for predicting no change", "least_change_taken_as_resolved": "0.95 eV"}}}, "warnings": ["Nothing tests how far the two crystals would react in time, or whether this interface could be grown. Other faces, endings or oxygen contents can give very different values."], "substrate": {"formula": "LaTaO4", "space_group": "P2_1/c", "lattice_lengths_A": [7.617, 5.561, 7.799], "face": "(100)", "cells_in_the_ending": 1, "outer_planes_before_relaxing": "La₂O₂, O₂ at 0.3 Å, Ta₂O₂ at 1.6 Å, O₂ at 2.5 Å", "on_the_relaxed_bare_face": "each element's outermost atom lies at a depth of 0.0 Å for O, 0.6 Å for La and 1.4 Å for Ta", "hse06_gap_eV": 5.0, "r2scan_rvv10_gap_without_spin_orbit_coupling_eV": 3.98, "spin_orbit_coupling_included": true, "bare_ionisation_energy_eV": 7.08, "bare_electron_affinity_eV": 2.08}, "film": {"formula": "LaOF", "space_group": "P4/nmm", "lattice_lengths_A": [4.059, 4.059, 5.797], "face": "(100)", "cells_in_the_ending": 1, "outer_planes_before_relaxing": "LaOF, LaOF at 2.0 Å", "on_the_relaxed_bare_face": "each element's outermost atom lies at a depth of 0.0 Å for O, 0.1 Å for F and 0.1 Å for La", "note": "The lattice lengths are the unstrained crystal's, and the bare levels the strained film's.", "hse06_gap_eV": 6.39, "r2scan_rvv10_gap_without_spin_orbit_coupling_eV": 5.02, "spin_orbit_coupling_included": true, "bare_ionisation_energy_eV": 5.71, "bare_electron_affinity_eV": -0.68}, "fit": "2 cells of LaOF(100) on 1 of LaTaO₄(100), with [001] along [010], in 43.4 Å² and 126 atoms; the film is strained by −3.9% and −4.1% in the plane and +3.9% along its normal", "values": {"valence_offset_eV": 0.22, "conduction_offset_eV": 1.61, "work_of_separation_J_per_m2": 2.06, "shortest_distance_across_A": 2.35, "interface_dipole_eV": -1.15, "alignment": "staggered (type II), with the lower conduction edge in LaTaO₄ and the higher valence edge in LaOF"}, "standard_errors": {}, "definitions": {"valence_offset_eV": "The film's valence edge less the substrate's.", "conduction_offset_eV": "The film's conduction edge less the substrate's.", "work_of_separation_J_per_m2": "The energy to part the interface into two relaxed slabs, with the film still strained.", "shortest_distance_across_A": "The shortest distance between an atom of the substrate and one of the film.", "interface_dipole_eV": "How far joining raises the film's levels against the substrate's, from where a common vacuum level puts them."}, "search": ["the learned potential PET-MAD, with D3's dispersion, relaxed 32 placings, and has a work of separation of 2.05 J/m² for this one", "LaTaO₄ ends, before relaxing and in one cell of its face, in La₂O₂, O₂ at 0.3 Å, Ta₂O₂ at 1.6 Å, O₂ at 2.5 Å", "LaOF ends, before relaxing and in one cell of its face, in LaOF, LaOF at 2.0 Å"], "other_endings": [], "bonding": "shortest distance across 2.35 Å (La–O, the film's atom first); contacts within 1.17 times their covalent radii and 0.7 Å of both atoms' shortest: La–O 9.2 per nm² at 2.35–2.72 Å, O–La 4.6 per nm² at 2.37–2.46 Å, F–La 4.6 per nm² at 2.54–2.85 Å", "structure": {"cell_A": [[5.561, 0.0, 0.0], [0.0, 7.799, 0.0], [0.0, 0.0, 53.76]], "symbols": "O O La La O O Ta Ta O O O O O O O O Ta Ta O O La La O O O O La La O O Ta Ta O O O O O O O O Ta Ta O O La La O O O O La La O O Ta Ta O O O O O O O O Ta Ta O O La La O O La O F La O F La O F La O F La O F La O F La O F La O F La O F La O F La O F La O F La O F La O F La O F La O F La O F La O F", "substrate_atoms": 72, "positions_from_the_learned_potential_A": [[0.04, 1.83, 7.17], [2.74, 5.72, 7.17], [4.11, 3.58, 7.79], [4.24, 7.48, 7.79], [2.84, 1.55, 7.49], [5.5, 5.45, 7.49], [1.31, 1.71, 8.6], [1.47, 5.61, 8.6], [0.97, 7.57, 8.69], [1.81, 3.67, 8.69], [3.23, 6.16, 9.62], [5.11, 2.25, 9.62], [2.34, 1.47, 10.33], [0.44, 5.38, 10.33], [4.64, 0.03, 11.22], [3.71, 3.93, 11.22], [4.27, 5.82, 11.24], [4.07, 1.92, 11.24], [2.84, 6.1, 12.5], [5.51, 2.2, 12.5], [1.51, 4.0, 12.55], [1.27, 0.1, 12.55], [5.47, 5.78, 12.85], [2.87, 1.88, 12.85], [0.09, 0.25, 14.6], [2.69, 4.15, 14.6], [4.05, 2.03, 14.89], [4.29, 5.93, 14.89], [2.73, 7.74, 14.94], [0.06, 3.84, 14.94], [1.3, 0.18, 16.2], [1.48, 4.08, 16.2], [0.92, 6.01, 16.21], [1.86, 2.11, 16.21], [3.25, 4.61, 17.05], [5.09, 0.71, 17.05], [2.31, 7.71, 17.86], [0.47, 3.81, 17.86], [4.64, 6.32, 18.7], [3.7, 2.42, 18.7], [4.26, 4.35, 18.71], [4.08, 0.45, 18.71], [2.84, 4.59, 19.97], [5.51, 0.69, 19.97], [1.51, 2.49, 20.02], [1.27, 6.39, 20.02], [5.47, 4.27, 20.31], [2.87, 0.37, 20.31], [0.09, 6.54, 22.06], [2.69, 2.64, 22.06], [4.05, 0.52, 22.36], [4.29, 4.42, 22.36], [2.73, 6.23, 22.4], [0.06, 2.33, 22.4], [1.31, 6.42, 23.67], [1.48, 2.53, 23.67], [0.91, 4.5, 23.66], [1.87, 0.6, 23.68], [3.23, 3.12, 24.53], [5.14, 7.02, 24.55], [2.37, 6.16, 25.27], [0.44, 2.31, 25.31], [4.62, 4.82, 26.2], [3.72, 0.92, 26.18], [4.26, 2.86, 26.17], [4.08, 6.76, 26.17], [2.79, 3.06, 27.42], [5.44, 6.94, 27.53], [1.47, 1.0, 27.52], [1.26, 4.9, 27.59], [5.43, 2.81, 27.79], [2.78, 6.73, 27.68], [3.9, 6.83, 46.5], [2.71, 0.99, 46.59], [5.46, 0.99, 46.49], [1.46, 0.99, 44.54], [2.75, 6.84, 44.5], [5.43, 6.84, 44.47], [3.87, 6.84, 42.36], [2.6, 0.99, 42.38], [5.46, 0.99, 42.38], [1.45, 0.99, 40.27], [2.71, 6.83, 40.27], [5.42, 6.83, 40.27], [3.87, 6.82, 38.16], [2.61, 0.98, 38.16], [5.46, 0.98, 38.16], [1.45, 0.99, 36.05], [2.71, 6.83, 36.05], [5.42, 6.83, 36.05], [3.88, 6.84, 33.95], [2.6, 0.98, 33.95], [5.46, 1.0, 33.93], [1.45, 0.99, 31.82], [2.72, 6.85, 31.81], [5.44, 6.81, 31.88], [3.89, 6.84, 29.76], [2.58, 1.03, 29.6], [5.46, 0.94, 29.84], [3.9, 2.93, 46.5], [2.71, 4.89, 46.59], [5.46, 4.88, 46.49], [1.46, 4.89, 44.54], [2.75, 2.94, 44.5], [5.43, 2.94, 44.47], [3.87, 2.94, 42.36], [2.6, 4.88, 42.38], [5.46, 4.89, 42.38], [1.45, 4.89, 40.27], [2.71, 2.93, 40.27], [5.42, 2.93, 40.27], [3.87, 2.92, 38.16], [2.61, 4.88, 38.16], [5.46, 4.88, 38.16], [1.45, 4.89, 36.05], [2.71, 2.93, 36.05], [5.42, 2.93, 36.05], [3.87, 2.93, 33.95], [2.6, 4.89, 33.93], [5.46, 4.88, 33.95], [1.46, 4.88, 31.82], [2.72, 2.92, 31.84], [5.43, 2.96, 31.82], [3.9, 2.94, 29.73], [2.56, 4.85, 29.69], [5.45, 4.93, 29.73]], "relaxed_positions_A": [[0.04, 1.83, 7.17], [2.74, 5.72, 7.17], [4.11, 3.58, 7.79], [4.24, 7.48, 7.79], [2.84, 1.55, 7.49], [5.5, 5.45, 7.49], [1.31, 1.71, 8.6], [1.47, 5.61, 8.6], [0.97, 7.57, 8.69], [1.81, 3.67, 8.69], [3.23, 6.16, 9.62], [5.11, 2.25, 9.62], [2.34, 1.47, 10.33], [0.44, 5.38, 10.33], [4.64, 0.03, 11.22], [3.71, 3.93, 11.22], [4.27, 5.82, 11.24], [4.07, 1.92, 11.24], [2.84, 6.1, 12.5], [5.51, 2.2, 12.5], [1.51, 4.0, 12.55], [1.27, 0.1, 12.55], [5.47, 5.78, 12.85], [2.87, 1.88, 12.85], [0.09, 0.25, 14.6], [2.69, 4.15, 14.6], [4.05, 2.03, 14.89], [4.29, 5.93, 14.89], [2.73, 7.74, 14.94], [0.06, 3.84, 14.94], [1.3, 0.18, 16.2], [1.48, 4.08, 16.2], [0.92, 6.01, 16.21], [1.86, 2.11, 16.21], [3.25, 4.61, 17.05], [5.09, 0.71, 17.05], [2.31, 7.71, 17.86], [0.47, 3.81, 17.86], [4.64, 6.32, 18.7], [3.7, 2.42, 18.7], [4.26, 4.35, 18.71], [4.08, 0.45, 18.71], [2.84, 4.59, 19.97], [5.51, 0.69, 19.97], [1.51, 2.49, 20.02], [1.27, 6.39, 20.02], [5.47, 4.27, 20.31], [2.87, 0.37, 20.31], [0.09, 6.54, 22.06], [2.69, 2.64, 22.06], [4.05, 0.52, 22.36], [4.29, 4.42, 22.36], [2.73, 6.23, 22.4], [0.06, 2.33, 22.4], [1.31, 6.46, 23.67], [1.48, 2.57, 23.67], [0.91, 4.5, 23.67], [1.86, 0.6, 23.68], [3.25, 3.11, 24.52], [5.11, 7.02, 24.54], [2.35, 6.16, 25.28], [0.46, 2.31, 25.32], [4.63, 4.81, 26.19], [3.72, 0.92, 26.18], [4.27, 2.85, 26.17], [4.07, 6.74, 26.17], [2.79, 3.06, 27.42], [5.44, 6.95, 27.53], [1.48, 1.0, 27.51], [1.26, 4.89, 27.61], [5.43, 2.8, 27.8], [2.78, 6.73, 27.69], [3.89, 6.84, 46.51], [2.71, 0.99, 46.59], [5.46, 0.99, 46.49], [1.46, 0.99, 44.55], [2.75, 6.84, 44.51], [5.43, 6.84, 44.48], [3.87, 6.84, 42.37], [2.6, 0.99, 42.39], [5.46, 0.99, 42.39], [1.44, 0.99, 40.27], [2.71, 6.83, 40.28], [5.42, 6.84, 40.28], [3.87, 6.82, 38.17], [2.6, 0.98, 38.17], [5.45, 0.98, 38.17], [1.44, 0.99, 36.06], [2.71, 6.83, 36.06], [5.42, 6.84, 36.06], [3.88, 6.84, 33.95], [2.6, 0.98, 33.95], [5.46, 1.0, 33.93], [1.44, 0.99, 31.83], [2.73, 6.86, 31.82], [5.43, 6.81, 31.89], [3.89, 6.85, 29.76], [2.57, 1.03, 29.61], [5.43, 0.94, 29.87], [3.89, 2.94, 46.51], [2.71, 4.89, 46.59], [5.46, 4.89, 46.49], [1.46, 4.89, 44.55], [2.75, 2.94, 44.51], [5.43, 2.94, 44.48], [3.87, 2.94, 42.37], [2.6, 4.89, 42.39], [5.46, 4.89, 42.39], [1.44, 4.89, 40.27], [2.71, 2.93, 40.28], [5.42, 2.94, 40.28], [3.87, 2.92, 38.17], [2.6, 4.88, 38.17], [5.45, 4.88, 38.17], [1.44, 4.89, 36.06], [2.71, 2.93, 36.06], [5.42, 2.94, 36.06], [3.88, 2.94, 33.95], [2.6, 4.89, 33.94], [5.46, 4.88, 33.96], [1.45, 4.88, 31.83], [2.73, 2.92, 31.85], [5.42, 2.96, 31.83], [3.9, 2.94, 29.73], [2.55, 4.85, 29.7], [5.44, 4.93, 29.74]], "largest_force_eV_per_A": 0.007}, "notes_on_the_results": {"warnings": ["In the slab of LaOF, the elements' potentials have shifted from the bulk's by amounts that differ by 0.49 eV, and their mean places its edges."]}, "run_times": ["structure search with the learned potential PET-MAD and D3 (126 atoms): 282 s on 16 vCPUs (AMD EPYC).", "r²SCAN+rVV10 potentials and edges of a bulk crystal in our DFT code, 2 runs (6 to 24 atoms): 4 to 8 s each on 16 vCPUs (AMD EPYC).", "HSE06 band edges of a bulk crystal in our DFT code (24 atoms): 14 s on 60 vCPUs (AMD EPYC).", "HSE06 band edges of a bulk crystal in our DFT code (6 atoms): 8 s on 16 vCPUs (AMD EPYC).", "r²SCAN+rVV10 relaxation of a slab in our DFT code, 3 runs (54 to 126 atoms): 74 to 358 s each on 16 vCPUs (AMD EPYC).", "r²SCAN+rVV10 single point of a slab in our DFT code, 3 runs (54 to 126 atoms): 51 to 197 s each on 16 vCPUs (AMD EPYC, Intel Xeon)."]}